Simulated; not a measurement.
{"formula": "SrMg3GeN4", "space_group": "I4_1/a", "property": "orbital make-up of the electronic states", "method": {"name": "r²SCAN, with Löwdin's projections of the states", "program": "our DFT code", "known_error": "In our tests on 61 crystals, our DFT code and VASP agreed within 0.05 eV on a centre and 1 point on a share nine times in ten, but another choice of orbitals often changes a share by 10 to 60% of itself, and typically moves a centre by 0.1 eV, or by 0.3 for an early metal's d and 0.7 for a metal's p."}, "notes": ["Our DFT code projects the states on free atoms' orbitals, made orthogonal by Löwdin's method, and our own script averages over energy, so counts and shares are approximate.", "A shell's centre is the mean energy of the middle 80% of its filled states, over all its element's atoms, and its marks are the means around their 10% and 90% points. Its count includes its share of the bonds, so a formally empty shell has one too.", "What a shell has below the lowest energy that is counted, as in the 2s bands of N, O and F, is left out, so its count can be short.", "Energies are from the valence-band top, and states are counted down to −12 eV, or −17 for Ge 4s. A shell may have gaps between its marks, so its centre is a mean and needn't be a level. Weight in a distant band can pull a mark far out, and the centre too.", "The shares of the highest filled and the lowest empty state are means over any states that are degenerate with them. Those within 0.3 eV can differ, since a flatter band nearby can outweigh that state.", "The empty d shell of Sr is projected on for the shares, and not for the counts.", "The d shell of Sr is wide enough to take in part of the neighbours' states, so its weight in the filled states can be too high.", "The remaining notes are on the crystal's structure and ground state.", "The gap in r²SCAN is typically 20 to 30% too narrow, by our tests."], "caution": "Some of these results are doubtful; see the notes after them.", "structure": {"origin_choice": 2, "cell": {"a": 11.748, "c": 13.62}, "sites": [["Sr", "16f", 0.2417, 0.0061, 0.3192], ["Mg", "16f", 0.0108, 0.3975, 0.8177], ["Mg", "16f", 0.0225, 0.4096, 0.5605], ["Mg", "16f", 0.0257, 0.4066, 0.0625], ["Ge", "16f", 0.0314, 0.4221, 0.3083], ["N", "16f", 0.056, 0.091, 0.4238], ["N", "16f", 0.0615, 0.0777, 0.1955], ["N", "16f", 0.0793, 0.0771, 0.6856], ["N", "16f", 0.087, 0.0839, 0.945]], "relaxed_in": "r²SCAN", "starting_structure": "a guess, made by putting other elements into another crystal's structure, and relaxing or resizing it with learned potentials"}, "values": {"filled_shells": {"Ge 4s": {"electrons_per_atom": 1.0, "centre_eV": -10.17, "lower_mark_eV": -15.3, "upper_mark_eV": -6.0}, "Ge 4p": {"electrons_per_atom": 1.2, "centre_eV": -3.47, "lower_mark_eV": -4.2, "upper_mark_eV": -2.1}, "N 2p": {"electrons_per_atom": 4.8, "centre_eV": -1.73, "lower_mark_eV": -4.3, "upper_mark_eV": -0.3}}, "shares_within_0.3_eV_of_the_valence_band_top_percent": {"N 2p": 94, "Sr 4d": 2, "the rest": 4}, "shares_within_0.3_eV_of_the_conduction_band_bottom_percent": {"N 2p": 10, "Ge 4s": 5, "Sr 4d": 1, "Ge 4p": 1, "the rest": 84}, "shares_of_the_highest_filled_state_percent": {"N 2p": 95, "Sr 4d": 1, "the rest": 3}, "shares_of_the_lowest_empty_state_percent": {"N 2p": 5, "Ge 4s": 5, "Sr 4d": 1, "Ge 4p": 1, "the rest": 89}}, "ground_state": {"method": "r²SCAN", "program": "our DFT code", "energy_above_hull_meV_per_atom": 0, "magnetic_order": "none"}, "notes_on_the_results": {"notes": ["The rest of the states lies in shells that aren't named, such as most elements' outer s, or in no orbital, as between the atoms. At the conduction-band bottom it is so large that the named shells are a poor description. Most metals' empty p shells aren't projected on, so their neighbours' counts and shares take in part of that weight."]}, "run_times": {"this_property": ["Our DFT code, r²SCAN single point with density of states, 2 runs (72 atoms, 3×3×3 k-mesh, 7×7×7 k-mesh for the density of states): 3.0 to 7.5 min each on 16 vCPUs.", "Of these, the runs added for the analysis of the shells (methods run: r²SCAN) used 47 vCPU-minutes.", "Of these, the runs added for the analysis of the band edges (methods run: r²SCAN) used 2.0 vCPU-hours.", "A calculation may also rest on runs that weren't added for it."]}}